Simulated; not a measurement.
{"material": "F-43m LiAlGe(110) on P4₂/mnm RuIn₃(101)", "family": "junctions of semiconductors and insulators", "design": {"substrate": "RuIn3", "film": "LiAlGe", "fit": 1}, "method": "One abrupt interface between two stoichiometric slabs in vacuum, at 0 K, with the film strained to the substrate. Indices are on the axes of each space group's standard setting. Each crystal was relaxed beforehand in r²SCAN+rVV10 in VASP. The learned potential PET-MAD ranked its faces and endings, and with D3 chose the arrangement, and but for magnetic metals and some other magnets set the film's thinning and inner displacements and each slab's far face, which DFT holds as they are. r²SCAN+rVV10 in our DFT code (PAW, 480 eV, dipole correction) relaxed up to 6 Å on each side of the interface, and the same atoms of each slab alone, for up to three pairs of endings. The values are those of the pair with the highest work of separation less the cost of its two cuts, which is the potential's less what the bare slabs gain in DFT. Band edges are those of the unstrained bulk crystals in HSE06, plus any spin–orbit shift from r²SCAN in VASP, lined up by the atoms' potentials in each slab's middle, and followed to the interface along any field there.", "check_against_measurements": {"summary": "The valence offsets were compared with published measurements on 103 pairs, whatever face was measured, and the conduction offsets on 40, many of them derived from measured gaps. They were 0.91 and 0.93 eV off (root mean square). Half of the valence offsets were within 0.38 eV, but 19 missed by over 1 eV, and the worst by 3.9 eV. Sorted afterwards, those with a face that is said to be made neutral by a partly filled plane, or with a warning of a field, did no better than predicting no change, and those with a gap of over 6 eV were about 1.2 eV off. The work and the dipole are unchecked. About a fifth of the library was added after this comparison: most of its magnets, ordered alloys and semimetals, every crystal of over 24 atoms, and those with Pr, Nd or a noble gas.", "properties": {"valence offset": {"bar": "missed, with a mean error in a change of 0.92 eV, against a bar of 0.35 and 1.76 for predicting no change", "least_change_taken_as_resolved": "0.95 eV"}, "conduction offset": {"bar": "missed, with a mean error in a change of 0.70 eV, against a bar of 0.35 and 1.42 for predicting no change", "least_change_taken_as_resolved": "0.95 eV"}}}, "known_limit": "Our DFT code often warns that a k-mesh, which is shifted off Γ, lacks the crystal's symmetry. For 107 bulk crystals with that warning, the HSE06 gaps were within 0.1 eV of VASP's. Its effect on the slabs is untested.", "warnings": ["Nothing tests how far the two crystals would react in time, or whether this interface could be grown. Other faces, endings or oxygen contents can give very different values."], "caution": "Some of these results are doubtful; see the notes after them.", "substrate": {"formula": "RuIn3", "space_group": "P4_2/mnm", "lattice_lengths_A": [7.008, 7.008, 7.279], "face": "(101)", "cells_in_the_ending": 1, "outer_planes_before_relaxing": "In, In₂ at 0.4 Å, Ru₂ at 0.8 Å, In₂ at 2.0 Å (the cut goes through a plane of In₂, and leaves it partly filled, with In)", "on_the_relaxed_bare_face": "each element's outermost atom lies at a depth of 0.0 Å for In and 0.7 Å for Ru", "hse06_gap_eV": 0.56, "r2scan_rvv10_gap_without_spin_orbit_coupling_eV": 0.38, "spin_orbit_coupling_included": true, "bare_ionisation_energy_eV": 4.34, "bare_electron_affinity_eV": 3.78}, "film": {"formula": "LiAlGe", "space_group": "F-43m", "lattice_lengths_A": [5.951, 5.951, 5.951], "face": "(110)", "cells_in_the_ending": 1, "outer_planes_before_relaxing": "LiAlGe, LiAlGe at 2.1 Å", "on_the_relaxed_bare_face": "each element's outermost atom lies at a depth of 0.0 Å for Li, 0.2 Å for Ge and 0.8 Å for Al", "note": "The lattice lengths are the unstrained crystal's, and the bare levels the strained film's.", "hse06_gap_eV": 0.32, "r2scan_rvv10_gap_without_spin_orbit_coupling_eV": 0.25, "spin_orbit_coupling_included": true, "bare_ionisation_energy_eV": 3.78, "bare_electron_affinity_eV": 3.46}, "fit": "3 cells of LiAlGe(110) on 1 of RuIn₃(101), with [1-1-2] along [010], in 70.8 Å² and 179 atoms; the film is strained by −2.0% and −3.9% in the plane and +1.2% along its normal", "values": {"valence_offset_eV": 0.4, "conduction_offset_eV": 0.16, "work_of_separation_J_per_m2": 1.67, "shortest_distance_across_A": 2.43, "interface_dipole_eV": -0.16, "alignment": "staggered (type II), with the lower conduction edge in RuIn₃ and the higher valence edge in LiAlGe"}, "standard_errors": {}, "definitions": {"valence_offset_eV": "The film's valence edge less the substrate's.", "conduction_offset_eV": "The film's conduction edge less the substrate's.", "work_of_separation_J_per_m2": "The energy to part the interface into two relaxed slabs, with the film still strained.", "shortest_distance_across_A": "The shortest distance between an atom of the substrate and one of the film.", "interface_dipole_eV": "How far joining raises the film's levels against the substrate's, from where a common vacuum level puts them."}, "search": ["the learned potential PET-MAD, with D3's dispersion, relaxed 96 placings of 3 pairs of endings, and has a work of separation of 1.74 J/m² for this one", "RuIn₃ ends, before relaxing and in one cell of its face, in In, In₂ at 0.4 Å, Ru₂ at 0.8 Å, In₂ at 2.0 Å (the cut goes through a plane of In₂, and leaves it partly filled, with In)", "LiAlGe ends, before relaxing and in one cell of its face, in LiAlGe, LiAlGe at 2.1 Å"], "other_endings": ["in the same DFT with RuIn₃ ending in In, In₂ at 0.5 Å, Ru₂ at 1.7 Å, In₂ at 2.1 Å (the cut goes through a plane of In₂, and leaves it partly filled, with In), which ranks 0.06 J/m² behind: valence offset +0.26 eV, conduction offset +0.03 eV, dipole −0.44 eV and work of separation 1.56 J/m², with a bare ionisation energy of 4.48 eV for RuIn₃ and Al–Ru nearest across (its joined cell's furthest atom, of In, moved 1.23 Å; less sure, for next to no gap in the joined cell, states deep in a bare slab's gap, a rearranged joined cell and a rearranged bare slab)", "in the same DFT with RuIn₃ ending in In, In at 0.5 Å, In at 1.1 Å, Ru₂ at 2.3 Å (the cut goes through a plane of In₂, and leaves it partly filled, with In), which ranks 0.22 J/m² behind: valence offset +0.43 eV, conduction offset +0.20 eV, dipole −0.24 eV and work of separation 1.35 J/m², with a bare ionisation energy of 4.45 eV for RuIn₃ and Li–In nearest across (its joined cell's furthest atom, of In, moved 2.86 Å; less sure, for charge in r²SCAN's own bands, states deep in a bare slab's gap and a rearranged joined cell)"], "bonding": "shortest distance across 2.43 Å (Al–Ru, the film's atom first); contacts within 1.17 times their covalent radii and 0.7 Å of both atoms' shortest: Al–Ru 2.8 per nm² at 2.43–2.44 Å, Ge–Ru 4.2 per nm² at 2.75–2.80 Å, Li–In 5.6 per nm² at 2.76–3.05 Å, Li–Ru 2.8 per nm² at 2.77–2.90 Å, Ge–In 4.2 per nm² at 2.77–2.85 Å, Al–In 4.2 per nm² at 2.91–3.04 Å", "structure": {"cell_A": [[7.008, 0.0, 0.0], [0.0, 10.104, 0.0], [0.0, 0.0, 61.44]], "symbols": "In In In Ru Ru In In In In In In Ru Ru In In In In In In Ru Ru In In In In In In Ru Ru In In In In In In Ru Ru In In In In In In Ru Ru In In In In In In Ru Ru In In In In In In Ru Ru In In In In In In Ru Ru In In In In In In Ru Ru In In In Li Al Ge Li Al Ge Li Al Ge Li Al Ge Li Al Ge Li Al Ge Li Al Ge Li Al Ge Li Al Ge Li Al Ge Li Al Ge Li Al Ge Li Al Ge Li Al Ge Li Al Ge Li Al Ge Li Al Ge Li Al Ge Li Al Ge Li Al Ge Li Al Ge Li Al Ge Li Al Ge Li Al Ge Li Al Ge Li Al Ge Li Al Ge Li Al Ge Li Al Ge Li Al Ge Li Al Ge Li Al Ge Li Al Ge", "substrate_atoms": 80, "positions_from_the_learned_potential_A": [[3.36, 6.28, 6.85], [5.73, 3.96, 7.22], [4.98, 9.2, 7.05], [5.85, 6.69, 7.54], [4.49, 1.64, 7.57], [2.54, 0.41, 8.69], [1.04, 5.58, 8.58], [3.23, 3.42, 8.96], [0.18, 8.45, 9.0], [4.6, 6.29, 9.74], [5.95, 1.22, 9.61], [1.1, 10.09, 10.86], [2.38, 5.04, 10.88], [1.07, 2.76, 11.23], [2.39, 7.81, 11.25], [3.52, 0.78, 11.66], [6.99, 5.8, 11.66], [5.93, 8.84, 12.02], [4.56, 3.78, 12.0], [5.92, 1.52, 12.42], [4.6, 6.58, 12.42], [2.42, 5.33, 13.62], [1.09, 0.28, 13.62], [3.5, 8.25, 14.16], [0.0, 3.2, 14.16], [4.59, 1.06, 14.71], [5.92, 6.11, 14.71], [1.09, 4.87, 15.9], [2.41, 9.92, 15.9], [1.09, 7.62, 16.28], [2.42, 2.57, 16.28], [3.5, 5.63, 16.69], [0.0, 0.58, 16.69], [5.92, 3.63, 17.1], [4.59, 8.68, 17.1], [5.92, 6.38, 17.47], [4.6, 1.33, 17.47], [2.42, 0.09, 18.66], [1.09, 5.14, 18.66], [3.5, 3.01, 19.21], [0.0, 8.06, 19.21], [4.59, 5.92, 19.76], [5.92, 0.87, 19.76], [1.09, 9.73, 20.95], [2.41, 4.68, 20.95], [1.09, 2.38, 21.32], [2.42, 7.43, 21.32], [3.5, 0.38, 21.73], [0.0, 5.44, 21.73], [5.92, 8.49, 22.14], [4.59, 3.44, 22.14], [5.92, 1.14, 22.52], [4.6, 6.19, 22.52], [2.42, 4.95, 23.71], [1.09, 10.0, 23.71], [3.5, 7.87, 24.26], [0.0, 2.81, 24.26], [4.59, 0.68, 24.8], [5.92, 5.73, 24.8], [1.09, 4.49, 26.0], [2.41, 9.54, 26.0], [1.07, 7.27, 26.38], [2.42, 2.21, 26.39], [3.49, 5.24, 26.76], [7.01, 0.19, 26.76], [5.93, 3.25, 27.18], [4.56, 8.3, 27.17], [5.89, 6.01, 27.48], [4.59, 0.99, 27.59], [2.43, 9.86, 28.76], [1.1, 4.8, 28.73], [3.67, 2.68, 29.4], [6.79, 7.59, 29.36], [4.62, 5.49, 29.84], [5.91, 0.42, 29.74], [0.93, 9.34, 30.86], [2.4, 4.35, 31.05], [1.37, 1.8, 31.2], [2.52, 7.21, 30.8], [6.67, 4.29, 31.48], [3.46, 10.07, 54.59], [5.69, 1.54, 53.77], [5.92, 9.3, 54.37], [0.17, 0.08, 52.06], [2.58, 1.79, 52.17], [0.21, 2.62, 52.1], [3.65, 0.07, 49.97], [6.02, 1.75, 49.97], [6.0, 9.33, 49.95], [0.15, 0.07, 47.84], [4.86, 8.49, 47.84], [0.17, 2.6, 47.84], [1.32, 3.44, 45.71], [6.03, 1.76, 45.71], [6.01, 9.34, 45.71], [0.15, 0.07, 43.58], [4.86, 8.49, 43.58], [0.17, 2.6, 43.58], [3.65, 0.07, 41.45], [6.03, 1.76, 41.45], [6.01, 9.34, 41.45], [0.15, 0.07, 39.32], [2.52, 1.76, 39.32], [0.17, 2.6, 39.32], [3.66, 0.05, 37.17], [6.0, 1.72, 37.25], [6.01, 9.32, 37.16], [0.13, 0.1, 35.01], [4.93, 8.53, 34.87], [0.1, 2.57, 35.19], [3.42, 9.98, 32.31], [5.96, 1.9, 33.0], [5.97, 9.54, 32.7], [5.79, 6.71, 54.59], [1.02, 8.27, 53.77], [1.25, 5.93, 54.37], [2.51, 6.82, 52.06], [4.91, 8.53, 52.17], [2.54, 9.35, 52.1], [5.98, 6.8, 49.97], [1.35, 8.49, 49.97], [1.33, 5.96, 49.95], [2.49, 6.81, 47.84], [0.19, 5.13, 47.84], [2.51, 9.34, 47.84], [3.65, 0.07, 45.71], [1.36, 8.49, 45.71], [1.34, 5.97, 45.71], [2.49, 6.81, 43.58], [0.19, 5.13, 43.58], [2.51, 9.34, 43.58], [5.99, 6.81, 41.45], [1.36, 8.49, 41.45], [1.34, 5.97, 41.45], [2.49, 6.81, 39.32], [4.86, 8.49, 39.32], [2.51, 9.34, 39.32], [5.98, 6.82, 37.17], [1.38, 8.51, 37.18], [1.35, 5.98, 37.23], [2.53, 6.78, 35.09], [0.19, 5.08, 35.18], [2.55, 9.33, 35.05], [5.94, 7.04, 32.35], [1.23, 8.43, 33.11], [1.29, 5.89, 33.06], [1.12, 3.34, 54.59], [3.36, 4.9, 53.77], [3.59, 2.57, 54.37], [4.84, 3.45, 52.06], [0.24, 5.16, 52.17], [4.88, 5.98, 52.1], [1.31, 3.44, 49.97], [3.69, 5.12, 49.97], [3.67, 2.59, 49.95], [4.82, 3.44, 47.84], [2.52, 1.76, 47.84], [4.84, 5.97, 47.84], [5.99, 6.81, 45.71], [3.69, 5.13, 45.71], [3.68, 2.6, 45.71], [4.82, 3.44, 43.58], [2.52, 1.76, 43.58], [4.84, 5.97, 43.58], [1.32, 3.44, 41.45], [3.69, 5.13, 41.45], [3.68, 2.6, 41.45], [4.82, 3.44, 39.32], [0.19, 5.13, 39.32], [4.84, 5.97, 39.32], [1.32, 3.44, 37.23], [3.7, 5.13, 37.16], [3.66, 2.59, 37.19], [4.74, 3.46, 35.05], [2.5, 1.73, 35.04], [4.91, 6.01, 34.98], [1.42, 3.5, 33.41], [3.87, 5.09, 32.88], [3.58, 2.57, 32.83]], "relaxed_positions_A": [[3.36, 6.28, 6.85], [5.73, 3.96, 7.22], [4.98, 9.2, 7.05], [5.85, 6.69, 7.54], [4.49, 1.64, 7.57], [2.54, 0.41, 8.69], [1.04, 5.58, 8.58], [3.23, 3.42, 8.96], [0.18, 8.45, 9.0], [4.6, 6.29, 9.74], [5.95, 1.22, 9.61], [1.1, 10.09, 10.86], [2.38, 5.04, 10.88], [1.07, 2.76, 11.23], [2.39, 7.81, 11.25], [3.52, 0.78, 11.66], [6.99, 5.8, 11.66], [5.93, 8.84, 12.02], [4.56, 3.78, 12.0], [5.92, 1.52, 12.42], [4.6, 6.58, 12.42], [2.42, 5.33, 13.62], [1.09, 0.28, 13.62], [3.5, 8.25, 14.16], [0.0, 3.2, 14.16], [4.59, 1.06, 14.71], [5.92, 6.11, 14.71], [1.09, 4.87, 15.9], [2.41, 9.92, 15.9], [1.09, 7.62, 16.28], [2.42, 2.57, 16.28], [3.5, 5.63, 16.69], [0.0, 0.58, 16.69], [5.92, 3.63, 17.1], [4.59, 8.68, 17.1], [5.92, 6.38, 17.47], [4.6, 1.33, 17.47], [2.42, 0.09, 18.66], [1.09, 5.14, 18.66], [3.5, 3.01, 19.21], [0.0, 8.06, 19.21], [4.59, 5.92, 19.76], [5.92, 0.87, 19.76], [1.09, 9.73, 20.95], [2.41, 4.68, 20.95], [1.09, 2.38, 21.32], [2.42, 7.43, 21.32], [3.5, 0.38, 21.73], [0.0, 5.44, 21.73], [5.92, 8.49, 22.14], [4.59, 3.44, 22.14], [5.92, 1.14, 22.52], [4.6, 6.19, 22.52], [2.42, 4.95, 23.71], [1.09, 10.0, 23.71], [3.5, 7.87, 24.26], [0.0, 2.81, 24.26], [4.59, 0.68, 24.8], [5.92, 5.73, 24.8], [1.09, 4.49, 26.0], [2.41, 9.54, 26.0], [1.08, 7.26, 26.39], [2.41, 2.19, 26.4], [3.5, 5.26, 26.73], [7.01, 0.19, 26.73], [5.93, 3.25, 27.17], [4.56, 8.3, 27.17], [5.91, 6.01, 27.49], [4.59, 0.97, 27.59], [2.44, 9.83, 28.77], [1.12, 4.79, 28.73], [3.65, 2.65, 29.38], [6.82, 7.6, 29.33], [4.7, 5.39, 29.8], [5.96, 0.42, 29.73], [0.94, 9.33, 30.89], [2.51, 4.41, 31.08], [1.44, 1.79, 31.23], [2.42, 7.15, 30.84], [6.75, 4.24, 31.42], [3.45, 10.04, 54.67], [5.69, 1.51, 53.85], [5.92, 9.27, 54.44], [0.16, 0.05, 52.13], [2.57, 1.76, 52.24], [0.2, 2.59, 52.18], [3.64, 0.04, 50.04], [6.02, 1.72, 50.04], [6.0, 9.3, 50.02], [0.14, 0.04, 47.91], [4.85, 8.46, 47.91], [0.16, 2.57, 47.91], [1.31, 3.41, 45.78], [6.02, 1.73, 45.78], [6.0, 9.31, 45.78], [0.14, 0.04, 43.65], [4.85, 8.46, 43.65], [0.16, 2.57, 43.65], [3.65, 0.04, 41.52], [6.02, 1.73, 41.52], [6.0, 9.31, 41.52], [0.14, 0.04, 39.39], [2.52, 1.73, 39.39], [0.16, 2.57, 39.39], [3.65, 0.02, 37.24], [6.0, 1.7, 37.31], [6.0, 9.29, 37.22], [0.13, 0.06, 35.1], [4.92, 8.5, 34.95], [0.11, 2.54, 35.25], [3.42, 9.94, 32.26], [6.02, 1.85, 33.05], [5.95, 9.49, 32.77], [5.78, 6.68, 54.67], [1.01, 8.24, 53.85], [1.24, 5.9, 54.44], [2.5, 6.79, 52.13], [4.91, 8.49, 52.24], [2.53, 9.32, 52.18], [5.97, 6.77, 50.04], [1.34, 8.46, 50.04], [1.32, 5.93, 50.02], [2.48, 6.78, 47.91], [0.18, 5.1, 47.91], [2.5, 9.31, 47.91], [3.65, 0.04, 45.78], [1.35, 8.46, 45.78], [1.33, 5.94, 45.78], [2.48, 6.78, 43.65], [0.18, 5.1, 43.65], [2.5, 9.31, 43.65], [5.98, 6.78, 41.52], [1.35, 8.46, 41.52], [1.33, 5.94, 41.52], [2.48, 6.78, 39.39], [4.85, 8.46, 39.39], [2.5, 9.31, 39.39], [5.97, 6.81, 37.25], [1.36, 8.49, 37.25], [1.33, 5.95, 37.29], [2.51, 6.77, 35.19], [0.18, 5.04, 35.25], [2.55, 9.3, 35.1], [5.93, 7.02, 32.36], [1.22, 8.45, 33.15], [1.24, 5.86, 33.1], [1.11, 3.31, 54.67], [3.35, 4.87, 53.85], [3.58, 2.54, 54.44], [4.84, 3.42, 52.13], [0.23, 5.13, 52.24], [4.87, 5.95, 52.18], [1.3, 3.4, 50.04], [3.68, 5.09, 50.04], [3.66, 2.56, 50.02], [4.81, 3.41, 47.91], [2.52, 1.73, 47.91], [4.84, 5.94, 47.91], [5.98, 6.78, 45.78], [3.68, 5.1, 45.78], [3.67, 2.57, 45.78], [4.81, 3.41, 43.65], [2.52, 1.73, 43.65], [4.84, 5.94, 43.65], [1.31, 3.41, 41.52], [3.68, 5.1, 41.52], [3.67, 2.57, 41.52], [4.81, 3.41, 39.39], [0.18, 5.1, 39.39], [4.84, 5.94, 39.39], [1.32, 3.41, 37.31], [3.69, 5.1, 37.24], [3.66, 2.56, 37.25], [4.75, 3.42, 35.12], [2.51, 1.71, 35.1], [4.91, 5.99, 35.06], [1.44, 3.47, 33.45], [3.72, 5.08, 33.08], [3.64, 2.58, 32.83]], "largest_force_eV_per_A": 0.069}, "notes_on_the_results": {"warnings": ["Alone, the slab of RuIn₃ has states deep in its gap, as a face that isn't fully reconstructed does. Its bare levels, the dipole and the work may therefore be far from a real surface's, and so may the line-up where the crystals hardly bond."]}, "run_times": ["structure search with the learned potential PET-MAD and D3 (179 atoms): 716 s on 16 vCPUs (AMD EPYC).", "r²SCAN+rVV10 potentials and edges of a bulk crystal in our DFT code, 2 runs (3 to 16 atoms): 5 to 7 s each on 16 vCPUs (AMD EPYC).", "HSE06 band edges of a bulk crystal in our DFT code (16 atoms): 5 s on 60 vCPUs (AMD EPYC).", "HSE06 band edges of a bulk crystal in our DFT code (3 atoms): 5 s on 16 vCPUs (AMD EPYC).", "r²SCAN+rVV10 relaxation of a slab in our DFT code, 7 runs (80 to 179 atoms): 50 to 968 s each on 16 vCPUs (Intel Xeon).", "r²SCAN+rVV10 single point of a slab in our DFT code, 7 runs (80 to 179 atoms): 67 to 498 s each on 16 vCPUs (Intel Xeon)."]}